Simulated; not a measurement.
{"formula": "Hf3Si", "space_group": "Pm-3m", "property": "orbital make-up of the electronic states", "method": {"name": "r²SCAN, with Löwdin's projections of the states", "program": "our DFT code", "known_error": "In our tests on 61 crystals, our DFT code and VASP agreed within 0.05 eV on a centre and 1 point on a share nine times in ten, but another choice of orbitals often changes a share by 10 to 60% of itself, and typically moves a centre by 0.1 eV, or by 0.3 for an early metal's d and 0.7 for a metal's p."}, "notes": ["Our DFT code projects the states on free atoms' orbitals, made orthogonal by Löwdin's method, and our own script averages over energy, so counts and shares are approximate.", "A shell's centre is the mean energy of the middle 80% of its filled states, over all its element's atoms, and its marks are the means around their 10% and 90% points. Its count includes its share of the bonds, so a formally empty shell has one too.", "Energies are from the Fermi level, and states are counted down to −17 eV. A shell may have gaps between its marks, so its centre is a mean and needn't be a level. Weight in a distant band can pull a mark far out, and the centre too.", "Densities of states are of both spins, and are converged to about 5%, except beside narrow peaks and in dips. Those at the Fermi level are averaged over about 0.1 eV, so beside a steep edge they take in its tail.", "The rest of the states lies in shells that aren't named, such as most elements' outer s, or in no orbital, as between the atoms. Most metals' empty p shells aren't projected on, so their neighbours' counts and shares take in part of that weight.", "These states are calculated without spin–orbit coupling, which would split Hf 5d."], "caution": "The crystal's structure or ground state is in some doubt; see the notes after the results.", "values": {"filled_shells": {"Hf 5d": {"electrons_per_atom": 3.1, "centre_eV": -2.04, "lower_mark_eV": -5.2, "upper_mark_eV": -0.4}, "Si 3p": {"electrons_per_atom": 3.1, "centre_eV": -3.4, "lower_mark_eV": -5.3, "upper_mark_eV": -1.1}}, "states_at_the_fermi_level_per_eV_per_atom": 0.6, "mean_states_per_eV_per_atom_in_ranges_from_the_fermi_level": {"−1.5 to 0 eV": 0.81, "−0.3 to 0 eV": 0.65, "0 to 0.3 eV": 0.96, "0 to 1.5 eV": 0.69}, "shares_at_the_fermi_level_percent": {"Hf 5d": 76, "Si 3p": 12, "the rest": 13}, "states_at_the_fermi_level_per_eV_per_atom_of_its_element": {"Hf 5d": 0.61, "Si 3p": 0.28}}, "structure": {"cell": {"a": 4.253}, "sites": [["Hf", "3c", 0, 0.5, 0.5], ["Si", "1a", 0, 0, 0]], "relaxed_in": "r²SCAN", "starting_structure": "a guess, made by putting other elements into a known structure and scaling its cell"}, "ground_state": {"method": "r²SCAN", "program": "our DFT code", "energy_above_hull_meV_per_atom": 307, "magnetic_order": "none"}, "notes_on_the_results": {"notes": ["Within 1.5 eV of the Fermi level the density of states, per eV and atom and averaged over about 0.1 eV, is highest (1.18) at +0.25 eV. It stays above half of that from −0.03 to +0.97 eV. Within 1.5 eV of the Fermi level it is lowest (0.097) at +1.25 eV.", "The remaining notes are on the crystal's structure and ground state.", "Another structure of this formula, one built by analogy with a form of Hf₃Ge, in space group P4_2/n, lies 268 meV per atom below the crystal."]}, "run_times": {"this_property": ["Our DFT code, r²SCAN single point with density of states (4 atoms, 8×8×8 k-mesh, 16×16×16 k-mesh for the density of states): 15 s on 4 vCPUs (AMD EPYC)."]}}